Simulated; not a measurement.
{"material": "P-3m1 Pr₂O₂S(0001) on P6₃/mmc InSe(0001)", "family": "junctions of semiconductors and insulators", "design": {"substrate": "InSe", "film": "Pr2O2S", "fit": 1}, "method": "One abrupt interface between two stoichiometric slabs in vacuum, at 0 K, with the film strained to the substrate. Indices are on the axes of each space group's standard setting. Each crystal was relaxed beforehand in r²SCAN+rVV10 in VASP. The learned potential PET-MAD ranked its faces and endings, and with D3 chose the arrangement, and but for magnetic metals and some other magnets set the film's thinning and inner displacements and each slab's far face, which DFT holds as they are. r²SCAN+rVV10 in our DFT code (PAW, 480 eV, dipole correction) relaxed up to 6 Å on each side of the interface, and the same atoms of each slab alone, for up to three pairs of endings. The values are those of the pair with the highest work of separation less the cost of its two cuts, which is the potential's less what the bare slabs gain in DFT. Band edges are those of the unstrained bulk crystals in HSE06, plus any spin–orbit shift from r²SCAN in VASP, lined up by the atoms' potentials in each slab's middle, and followed to the interface along any field there.", "check_against_measurements": {"summary": "The valence offsets were compared with published measurements on 103 pairs, whatever face was measured, and the conduction offsets on 40, many of them derived from measured gaps. They were 0.91 and 0.93 eV off (root mean square). Half of the valence offsets were within 0.38 eV, but 19 missed by over 1 eV, and the worst by 3.9 eV. Sorted afterwards, those with a face that is said to be made neutral by a partly filled plane, or with a warning of a field, did no better than predicting no change, and those with a gap of over 6 eV were about 1.2 eV off. The work and the dipole are unchecked. About a fifth of the library was added after this comparison: most of its magnets, ordered alloys and semimetals, every crystal of over 24 atoms, and those with Pr, Nd or a noble gas.", "properties": {"valence offset": {"bar": "missed, with a mean error in a change of 0.92 eV, against a bar of 0.35 and 1.76 for predicting no change", "least_change_taken_as_resolved": "0.95 eV"}, "conduction offset": {"bar": "missed, with a mean error in a change of 0.70 eV, against a bar of 0.35 and 1.42 for predicting no change", "least_change_taken_as_resolved": "0.95 eV"}}}, "warnings": ["The 4f electrons of Pr are held in the core, as for a trivalent atom, by pslibrary's PAW files with an added f projector that was set by agreement with VASP.", "In real Pr₂O₂S, 4f levels can lie inside this gap, which may then be narrower by over 1 eV, with a higher valence edge, and neither code has them.", "Nothing tests how far the two crystals would react in time, or whether this interface could be grown. Other faces, endings or oxygen contents can give very different values."], "substrate": {"formula": "InSe", "space_group": "P6_3/mmc", "lattice_lengths_A": [4.026, 4.026, 16.911], "face": "(0001)", "cells_in_the_ending": 1, "outer_planes_before_relaxing": "Se, In at 1.3 Å", "on_the_relaxed_bare_face": "each element's outermost atom lies at a depth of 0.0 Å for Se and 1.3 Å for In", "hse06_gap_eV": 1.12, "r2scan_rvv10_gap_without_spin_orbit_coupling_eV": 0.81, "spin_orbit_coupling_included": true, "bare_ionisation_energy_eV": 5.7, "bare_electron_affinity_eV": 4.57}, "film": {"formula": "Pr2O2S", "space_group": "P-3m1", "lattice_lengths_A": [3.997, 3.997, 6.865], "face": "(0001)", "cells_in_the_ending": 1, "outer_planes_before_relaxing": "O, Pr at 0.6 Å, S at 2.5 Å", "on_the_relaxed_bare_face": "each element's outermost atom lies at a depth of 0.0 Å for O, 0.6 Å for Pr and 2.5 Å for S", "note": "The lattice lengths are the unstrained crystal's, and the bare levels the strained film's.", "hse06_gap_eV": 3.88, "r2scan_rvv10_gap_without_spin_orbit_coupling_eV": 3.16, "spin_orbit_coupling_included": true, "bare_ionisation_energy_eV": 5.6, "bare_electron_affinity_eV": 1.73}, "fit": "1 cell of Pr₂O₂S(0001) on 1 of InSe(0001), with [2-1-10] along [11-20], in 14.0 Å² and 27 atoms; the film is strained by +0.7% and +0.7% in the plane and −0.6% along its normal", "values": {"valence_offset_eV": 0.34, "conduction_offset_eV": 3.09, "work_of_separation_J_per_m2": 0.45, "shortest_distance_across_A": 3.32, "interface_dipole_eV": 0.24, "alignment": "staggered (type II), with the lower conduction edge in InSe and the higher valence edge in Pr₂O₂S"}, "standard_errors": {}, "definitions": {"valence_offset_eV": "The film's valence edge less the substrate's.", "conduction_offset_eV": "The film's conduction edge less the substrate's.", "work_of_separation_J_per_m2": "The energy to part the interface into two relaxed slabs, with the film still strained.", "shortest_distance_across_A": "The shortest distance between an atom of the substrate and one of the film.", "interface_dipole_eV": "How far joining raises the film's levels against the substrate's, from where a common vacuum level puts them."}, "search": ["the learned potential PET-MAD, with D3's dispersion, relaxed 32 placings, and has a work of separation of 0.56 J/m² for this one", "InSe ends, before relaxing and in one cell of its face, in Se, In at 1.3 Å", "Pr₂O₂S ends, before relaxing and in one cell of its face, in O, Pr at 0.6 Å, S at 2.5 Å", "the potential has no spin, and was given La in place of Pr"], "other_endings": [], "bonding": "shortest distance across 3.32 Å (Pr–Se, the film's atom first); contacts within 1.17 times their covalent radii and 0.7 Å of both atoms' shortest: Pr–Se 7.1 per nm² at 3.32 Å", "structure": {"cell_A": [[4.026, 0.0, 0.0], [-2.013, 3.486, 0.0], [0.0, 0.0, 57.6]], "symbols": "Se In In Se Se In In Se Se In In Se O Pr S Pr O O Pr S Pr O O Pr S Pr O", "substrate_atoms": 12, "positions_from_the_learned_potential_A": [[0.01, 2.33, 6.85], [2.02, 1.17, 8.12], [2.01, 1.16, 10.91], [0.0, 2.32, 12.18], [2.01, 1.16, 15.31], [0.0, 2.32, 16.58], [0.0, 2.32, 19.37], [2.01, 1.16, 20.64], [0.0, 2.32, 23.77], [2.01, 1.16, 25.02], [2.02, 1.14, 27.81], [0.01, 2.3, 29.08], [-0.01, 2.27, 50.75], [2.0, 1.1, 50.18], [2.0, 3.43, 48.21], [-0.01, 2.27, 46.25], [2.01, 1.11, 45.6], [-0.01, 2.27, 43.83], [2.01, 1.11, 43.22], [2.01, 3.43, 41.31], [-0.01, 2.27, 39.39], [2.01, 1.11, 38.78], [-0.01, 2.27, 37.01], [2.01, 1.1, 36.34], [2.01, 3.43, 34.42], [0.0, 2.27, 32.4], [2.01, 1.11, 31.9]], "relaxed_positions_A": [[0.01, 2.33, 6.85], [2.02, 1.17, 8.12], [2.01, 1.16, 10.91], [0.0, 2.32, 12.18], [2.01, 1.16, 15.31], [0.0, 2.32, 16.58], [0.0, 2.32, 19.37], [2.01, 1.16, 20.64], [0.0, 2.32, 23.77], [2.01, 1.16, 25.03], [2.01, 1.15, 27.82], [-0.0, 2.31, 29.06], [-0.01, 2.28, 50.58], [2.0, 1.12, 50.0], [2.01, 3.45, 48.03], [-0.01, 2.28, 46.07], [2.01, 1.12, 45.43], [-0.0, 2.29, 43.66], [2.01, 1.12, 43.04], [2.01, 3.45, 41.13], [-0.0, 2.29, 39.22], [2.01, 1.12, 38.6], [-0.0, 2.29, 36.83], [2.01, 1.12, 36.21], [2.01, 3.45, 34.3], [-0.0, 2.29, 32.38], [2.01, 1.13, 31.79]], "largest_force_eV_per_A": 0.044}, "run_times": ["structure search with the learned potential PET-MAD and D3 (27 atoms): 76 s on 16 vCPUs (AMD EPYC).", "r²SCAN+rVV10 potentials and edges of a bulk crystal in our DFT code, 2 runs (5 to 8 atoms): 5 to 8 s each on 16 vCPUs (AMD EPYC, Intel Xeon).", "HSE06 band edges of a bulk crystal in our DFT code (8 atoms): 14 s on 16 vCPUs (Intel Xeon).", "HSE06 band edges of a bulk crystal in our DFT code (5 atoms): 16 s on 16 vCPUs (AMD EPYC).", "r²SCAN+rVV10 relaxation of a slab in our DFT code, 3 runs (12 to 27 atoms): 20 to 316 s each on 16 vCPUs (AMD EPYC, Intel Xeon).", "r²SCAN+rVV10 single point of a slab in our DFT code, 3 runs (12 to 27 atoms): 11 to 61 s each on 16 vCPUs (AMD EPYC, Intel Xeon)."]}